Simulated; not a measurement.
{"formula": "CaAu2(SO4)4", "space_group": "C2/m", "property": "lattice thermal conductivity", "of": {"temperature_K": 300}, "method": {"name": "the phonons' Boltzmann equation with three-phonon, four-phonon and isotope scattering, and wave-like tunnelling between branches, on forces from r²SCAN", "program": "The DFT code, phono3py 4.13 and FourPhonon 1.3, with our own scripts for the force constants", "known_error": "In our test of r²SCAN near 300 K on 44 crystals that are bonded in three dimensions, it lay typically 13% above single crystals' measured values and 50% above polycrystals', and one in ten was off by a factor of 2."}, "notes": ["The crystal is taken as perfectly ordered, and any mixing of its elements on one kind of site, as in a solid solution, would usually lower the conductivity, and greatly if their masses differ widely.", "The conductivity is a mean over directions, for the perfect lattice as it is at 0 K, whether or not that survives to this temperature.", "The force constants were fitted to the forces in 70 randomly displaced supercells, with Born charges found by perturbation theory with r²SCAN.", "The strongest bonds set the cubic forces' share, which says little of a loosely held atom.", "The carriers' medians are weighted by the heat that each mode carries, and that of the free path needn't be the product of the other two. These medians follow whichever modes still carry the heat, so more scattering can raise them.", "The carriers' speed along a direction is only its part that way, and the figures that name no direction are of the mean.", "Branches are counted from the lowest at each wavevector.", "The phonons' mesh has 250 wavevectors, and a listed mode's share of the heat is that of all its equivalent wavevectors together. The modes nearest Γ also stand for the longer waves that the mesh misses, so their shares, and those of the lowest frequencies, depend on the mesh.", "Tunnelling between branches is in the conductivity, and is left out of the shares of the heat and of the medians.", "An element's sites are numbered in the order in which the structure lists them.", "Wavevectors q are in the reciprocal axes of the conventional cell.", "The values leave out spin–orbit coupling.", "The remaining notes are on the crystal's structure and ground state.", "In our tests on compounds of Rh, Ir, Pd, Pt or Au with oxygen or a halogen, the gap in r²SCAN was typically 30 to 50% narrower than HSE06's, which may itself be too wide."], "structure": {"cell": {"a": 9.098, "b": 8.933, "c": 8.687, "beta": 110.86}, "sites": [["Ca", "2a", 0, 0, 0], ["Au", "2c", 0, 0, 0.5], ["Au", "2d", 0, 0.5, 0.5], ["S", "8j", 0.1634, 0.2493, 0.7411], ["O", "8j", 0.0168, 0.3479, 0.674], ["O", "8j", 0.1378, 0.1576, 0.8654], ["O", "8j", 0.1691, 0.1527, 0.5972], ["O", "8j", 0.1956, 0.1615, 0.2105]], "relaxed_in": "r²SCAN", "starting_structure": "a guess, made by putting other elements into another crystal's structure, and relaxing or resizing it with learned potentials"}, "values": {"conductivity_W_per_m_K": 2.5, "conductivity_by_axis_W_per_m_K": {"a": 1.3, "b": 4.4, "c": 1.4}, "principal_conductivities_W_per_m_K": [1.1, 1.9, 4.4], "isotopically_pure_conductivity_W_per_m_K": 2.5, "conductivity_in_100_nm_grains_W_per_m_K": 2.1, "conductivity_by_axis_within_one_100_nm_grain_W_per_m_K": {"a": 1.0, "b": 3.8, "c": 1.2}, "frequency_below_which_heat_is_carried_in_100_nm_grains_cm-1": {"50%": 63, "90%": 402}, "percent_of_heat_by_the_lowest_three_branches_in_100_nm_grains": 51, "lattice_thermal_diffusivity_mm2_per_s": 1.3, "isochoric_heat_capacity_MJ_per_m3_K": 1.86, "heat_carriers": {"median_free_path_nm": 12, "median_speed_km_per_s": 2.2, "median_lifetime_ps": 5.5, "percent_of_heat_capacity_that_carries_half_the_heat": 2.3}, "heat_carriers_along_the_best_direction": {"median_speed_km_per_s": 2.1, "median_lifetime_ps": 4.9, "percent_of_heat_capacity_that_carries_half_the_heat": 2.1}, "heat_carriers_along_the_worst_direction": {"median_speed_km_per_s": 1.4, "median_lifetime_ps": 7.0, "percent_of_heat_capacity_that_carries_half_the_heat": 0.58}, "frequency_below_which_heat_is_carried_cm-1": {"50%": 50, "90%": 335}, "percent_of_heat_by_frequency_cm-1": {"0 to 100": 75, "100 to 200": 9, "200 to 300": 5, "300 to 400": 2, "400 to 500": 3, "500 to 600": 2, "over 600": 3}, "percent_of_heat_by_branch": {"1": 14, "2": 23, "3": 21, "4": 7, "5": 5, "6": 2, "7 to 69": 28}, "modes_that_carry_the_most_heat": [{"branch": 3, "at": "q = (0, 1/5, 0)", "equivalent_wavevectors": 2, "frequency_cm-1": 40, "speed_km_per_s": 5.0, "lifetime_ps": 17, "percent_of_heat": 3.3}, {"branch": 3, "at": "q = (1/5, 1/5, −1/5)", "equivalent_wavevectors": 4, "frequency_cm-1": 44, "speed_km_per_s": 4.6, "lifetime_ps": 9.6, "percent_of_heat": 2.9}, {"branch": 3, "at": "q = (1/5, 1/5, 0)", "equivalent_wavevectors": 4, "frequency_cm-1": 42, "speed_km_per_s": 4.3, "lifetime_ps": 8.0, "percent_of_heat": 2.1}, {"branch": 3, "at": "q = (1/5, 0, −1/5)", "equivalent_wavevectors": 2, "frequency_cm-1": 25, "speed_km_per_s": 2.9, "lifetime_ps": 27, "percent_of_heat": 1.9}, {"branch": 2, "at": "q = (1/5, 1/5, 0)", "equivalent_wavevectors": 4, "frequency_cm-1": 29, "speed_km_per_s": 2.8, "lifetime_ps": 15, "percent_of_heat": 1.6}, {"branch": 2, "at": "q = (1/5, 0, 0)", "equivalent_wavevectors": 2, "frequency_cm-1": 16, "speed_km_per_s": 2.7, "lifetime_ps": 26, "percent_of_heat": 1.5}, {"branch": 2, "at": "q = (0, 1/5, 1/5)", "equivalent_wavevectors": 4, "frequency_cm-1": 28, "speed_km_per_s": 2.6, "lifetime_ps": 15, "percent_of_heat": 1.5}, {"branch": 1, "at": "q = (0, 0, 1/5)", "equivalent_wavevectors": 2, "frequency_cm-1": 17, "speed_km_per_s": 2.3, "lifetime_ps": 30, "percent_of_heat": 1.4}], "heat_capacity_weighted_anharmonic_linewidth_percent_of_frequency": 2.2, "cubic_forces_at_classical_thermal_displacements_percent_of_harmonic": 12, "four_phonon_percent_of_heat_carrying_phonons_scattering": 14, "tunnelling_percent_of_conductivity": 10}, "ground_state": {"method": "r²SCAN", "program": "dft", "energy_above_hull_meV_per_atom": 0, "magnetic_order": "none"}, "notes_on_the_results": {"notes": ["The direction of the lowest principal value lies 30° from a.", "The conductivity would be 17% higher without four-phonon scattering, and unchanged in the relaxation-time approximation.", "Our own correction for the longest sound waves, which phono3py's mesh samples poorly, gives 10% of the conductivity.", "The grains' walls are taken to scatter every phonon. The conductivity in grains includes 0.24 W/(m K) of tunnelling, which was calculated again with the walls' scattering added to the modes' widths. The values by axis within one grain include tunnelling.", "Tunnelling isn't calculated again for the mean values without four-phonon scattering and with one isotope of each element, but is held at 0.24 W/(m K).", "By the fitted force constants, the lowest optical mode at Γ is 87 cm⁻¹, with 66% of its kinetic energy on Au (50% on Au2 and 15% on Au1) and 28% on O (13% on O2); and the lowest mode of the waves that double the cell, at q = (0, 0, 1/2), is 32 cm⁻¹, moving the atoms mostly along b, with 55% of its kinetic energy on Au (29% on Au2 and 27% on Au1), 30% on O and 14% on S. Under 40 cm⁻¹ the fit can be off by tens of cm⁻¹, and can hide a weak instability. A mode can be low because its atoms are heavy, so these shares needn't show which atom is held most loosely.", "A separate calculation of its harmonic spectrum, by frozen waves, found no imaginary mode at its own wavevectors."]}, "run_times": {"this_property": ["Drawing of randomly displaced supercells: 2 s on 4 vCPUs (AMD EPYC).", "r²SCAN single point, 70 runs: from 6 s (92 atoms, 2 k-points) to 23 s (92 atoms, 4 k-points) on 16 vCPUs, summing to 14 min.", "r²SCAN single point, 4 runs (115 atoms, 1 k-point): 25 to 27 s each on 4 vCPUs (AMD EPYC), summing to 1.7 min.", "r²SCAN DFPT permittivity and Born charges with their ground state (23 atoms, 45 k-points, further k-points of its own for the field's response): 22 s on 16 vCPUs (AMD EPYC).", "phono3py and FourPhonon, phonon Boltzmann transport with three-phonon scattering and randomly sampled four-phonon processes, after a fit of force constants to given forces (23 atoms, 250 three-phonon q-points): 5.6 min on 16 vCPUs (AMD EPYC).", "Together these used 5.4 vCPU-hours."]}}